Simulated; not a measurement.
{"formula": "Ba2Ti4O9F2", "space_group": "C2/m", "property": "lattice thermal conductivity", "of": {"temperature_K": 300}, "method": {"name": "the phonons' Boltzmann equation with three-phonon, four-phonon and isotope scattering, and wave-like tunnelling between branches, on forces from r²SCAN", "program": "The DFT code, phono3py 4.13 and FourPhonon 1.3, with our own scripts for the force constants", "known_error": "In our test of r²SCAN near 300 K on 44 crystals that are bonded in three dimensions, it lay typically 13% above single crystals' measured values and 50% above polycrystals', and one in ten was off by a factor of 2."}, "notes": ["The crystal is taken as perfectly ordered, and any mixing of its elements on one kind of site, as in a solid solution, would usually lower the conductivity, and greatly if their masses differ widely.", "The conductivity is a mean over directions, for the perfect lattice as it is at 0 K, whether or not that survives to this temperature.", "The force constants were fitted to the forces in 82 randomly displaced supercells, with Born charges found by perturbation theory with r²SCAN.", "The strongest bonds set the cubic forces' share, which says little of a loosely held atom.", "The carriers' medians are weighted by the heat that each mode carries, and that of the free path needn't be the product of the other two. These medians follow whichever modes still carry the heat, so more scattering can raise them.", "Branches are counted from the lowest at each wavevector.", "The phonons' mesh has 450 wavevectors, and a listed mode's share of the heat is that of all its equivalent wavevectors together. The modes nearest Γ also stand for the longer waves that the mesh misses, so their shares, and those of the lowest frequencies, depend on the mesh.", "Tunnelling between branches is in the conductivity, and is left out of the shares of the heat and of the medians.", "An element's sites are numbered in the order in which the structure lists them.", "Wavevectors q are in the reciprocal axes of the conventional cell.", "The remaining notes are on the crystal's structure and ground state.", "The gap in r²SCAN is typically 20 to 30% too narrow, by our tests."], "structure": {"cell": {"a": 14.779, "b": 3.906, "c": 10.372, "beta": 133.64}, "sites": [["Ba", "4i", 0.4267, 0, 0.1461], ["Ti", "4i", 0.1182, 0, 0.5467], ["Ti", "4i", 0.1665, 0, 0.2333], ["O", "2a", 0, 0, 0], ["O", "4i", 0.0618, 0, 0.6602], ["O", "4i", 0.1194, 0, 0.35], ["O", "4i", 0.3045, 0, 0.7565], ["O", "4i", 0.3536, 0, 0.4359], ["F", "4i", 0.2154, 0, 0.0759]], "relaxed_in": "r²SCAN", "starting_structure": "a guess, made by putting other elements into another crystal's structure, and relaxing or resizing it with learned potentials"}, "values": {"conductivity_W_per_m_K": 3.5, "conductivity_by_axis_W_per_m_K": {"a": 2.7, "b": 4.6, "c": 2.8}, "principal_conductivities_W_per_m_K": [2.7, 3.1, 4.6], "isotopically_pure_conductivity_W_per_m_K": 3.5, "conductivity_in_100_nm_grains_W_per_m_K": 2.7, "conductivity_by_axis_within_one_100_nm_grain_W_per_m_K": {"a": 2.1, "b": 3.6, "c": 2.0}, "frequency_below_which_heat_is_carried_in_100_nm_grains_cm-1": {"50%": 82, "90%": 343}, "percent_of_heat_by_the_lowest_three_branches_in_100_nm_grains": 50, "lattice_thermal_diffusivity_mm2_per_s": 1.4, "isochoric_heat_capacity_MJ_per_m3_K": 2.55, "heat_carriers": {"median_free_path_nm": 22, "median_speed_km_per_s": 3.0, "median_lifetime_ps": 7.1, "percent_of_heat_capacity_that_carries_half_the_heat": 0.54}, "frequency_below_which_heat_is_carried_cm-1": {"50%": 60, "90%": 311}, "percent_of_heat_by_frequency_cm-1": {"0 to 50": 39, "50 to 100": 27, "100 to 150": 10, "150 to 200": 6, "200 to 250": 4, "250 to 300": 4, "300 to 350": 4, "350 to 400": 3, "over 400": 4}, "percent_of_heat_by_branch": {"1": 23, "2": 27, "3": 13, "4": 2, "5": 2, "6": 3, "7 to 51": 30}, "modes_that_carry_the_most_heat": [{"branch": 1, "at": "q = (0, 1/15, 0)", "equivalent_wavevectors": 2, "frequency_cm-1": 21, "speed_km_per_s": 3.6, "lifetime_ps": 92, "percent_of_heat": 4.6}, {"branch": 2, "at": "q = (1/3, 0, −1/5)", "equivalent_wavevectors": 2, "frequency_cm-1": 28, "speed_km_per_s": 3.5, "lifetime_ps": 49, "percent_of_heat": 3.5}, {"branch": 2, "at": "q = (0, 1/15, 0)", "equivalent_wavevectors": 2, "frequency_cm-1": 26, "speed_km_per_s": 4.4, "lifetime_ps": 47, "percent_of_heat": 3.5}, {"branch": 3, "at": "q = (0, 0, 1/5)", "equivalent_wavevectors": 2, "frequency_cm-1": 50, "speed_km_per_s": 5.0, "lifetime_ps": 19, "percent_of_heat": 3.2}, {"branch": 2, "at": "q = (1/3, 1/15, −1/5)", "equivalent_wavevectors": 4, "frequency_cm-1": 36, "speed_km_per_s": 3.8, "lifetime_ps": 22, "percent_of_heat": 2.9}, {"branch": 1, "at": "q = (1/3, 0, −1/5)", "equivalent_wavevectors": 2, "frequency_cm-1": 26, "speed_km_per_s": 3.5, "lifetime_ps": 34, "percent_of_heat": 2.4}, {"branch": 2, "at": "q = (0, 0, 1/5)", "equivalent_wavevectors": 2, "frequency_cm-1": 39, "speed_km_per_s": 4.1, "lifetime_ps": 20, "percent_of_heat": 2.3}, {"branch": 3, "at": "q = (1/3, 1/15, −1/5)", "equivalent_wavevectors": 4, "frequency_cm-1": 61, "speed_km_per_s": 5.4, "lifetime_ps": 7.8, "percent_of_heat": 2.1}], "heat_capacity_weighted_anharmonic_linewidth_percent_of_frequency": 3.5, "cubic_forces_at_classical_thermal_displacements_percent_of_harmonic": 14, "four_phonon_percent_of_heat_carrying_phonons_scattering": 7, "tunnelling_percent_of_conductivity": 18}, "ground_state": {"method": "r²SCAN", "program": "dft", "energy_above_hull_meV_per_atom": 2, "magnetic_order": "none"}, "notes_on_the_results": {"notes": ["The direction of the lowest principal value lies 15° from a.", "The conductivity would be 6% higher without four-phonon scattering, and 1% lower in the relaxation-time approximation.", "Our own correction for the longest sound waves, which phono3py's mesh samples poorly, gives 13% of the conductivity.", "The grains' walls are taken to scatter every phonon. The conductivity in grains includes 0.64 W/(m K) of tunnelling, which was calculated again with the walls' scattering added to the modes' widths. The values by axis within one grain include tunnelling.", "Tunnelling isn't calculated again for the mean values without four-phonon scattering and with one isotope of each element, but is held at 0.64 W/(m K).", "By the fitted force constants, the lowest optical mode at Γ is 85 cm⁻¹, moving the atoms mostly along c, with 95% of its kinetic energy on Ba; and the lowest mode of the waves that double the cell, at the zone-boundary point q = (1, 0, 0), is 60 cm⁻¹, moving the atoms mostly along c, with 77% of its kinetic energy on Ba and 18% on Ti (13% on Ti1). A mode can be low because its atoms are heavy, so these shares needn't show which atom is held most loosely.", "A separate calculation of its harmonic spectrum, by frozen waves, found no imaginary mode at its own wavevectors."]}, "run_times": {"this_property": ["Drawing of randomly displaced supercells: 3 s on 4 vCPUs (AMD EPYC).", "r²SCAN single point, 38 runs: from 16 s to 38 s (both of those: 51 atoms, 2×2×2 k-mesh) on 4 vCPUs (AMD EPYC), summing to 16 min.", "r²SCAN single point, 48 runs: from 8 s (68 atoms, 2×2×2 k-mesh) to 22 s (85 atoms, 2×2×2 k-mesh) on 16 vCPUs, summing to 11 min.", "r²SCAN DFPT permittivity and Born charges with their ground state (17 atoms, 48 k-points, further k-points of its own for the field's response): 14 s on 16 vCPUs (AMD EPYC).", "phono3py and FourPhonon, phonon Boltzmann transport with three-phonon scattering and randomly sampled four-phonon processes, after a fit of force constants to given forces (17 atoms, 450 three-phonon q-points): 4.6 min on 16 vCPUs (AMD EPYC).", "Together these used 5.3 vCPU-hours."]}}